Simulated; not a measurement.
{"formula": "Ra4TeSe3", "space_group": "Pmmm", "property": "orbital make-up of the electronic states", "method": {"name": "r²SCAN+rVV10, with Löwdin's projections of the states", "program": "our DFT code", "known_error": "In our tests on 61 crystals, our DFT code and VASP agreed within 0.05 eV on a centre and 1 point on a share nine times in ten, but another choice of orbitals often changes a share by 10 to 60% of itself, and typically moves a centre by 0.1 eV, or by 0.3 for an early metal's d and 0.7 for a metal's p."}, "notes": ["Our DFT code projects the states on free atoms' orbitals, made orthogonal by Löwdin's method, and our own script averages over energy, so counts and shares are approximate.", "A shell's centre is the mean energy of the middle 80% of its filled states, over all its element's atoms, and its marks are the means around their 10% and 90% points. Its count includes its share of the bonds, so a formally empty shell has one too.", "Energies are from the valence-band top, and states are counted down to −17 eV. A shell may have gaps between its marks, so its centre is a mean and needn't be a level. Weight in a distant band can pull a mark far out, and the centre too.", "The shares of the highest filled and the lowest empty state are means over any states that are degenerate with them. Those within 0.3 eV can differ, since a flatter band nearby can outweigh that state.", "The rest of the states lies in shells that aren't named, such as most elements' outer s, or in no orbital, as between the atoms. Most metals' empty p shells aren't projected on, so their neighbours' counts and shares take in part of that weight.", "The empty d shell of Ra is projected on for the shares, and not for the counts.", "The d shell of Ra is wide enough to take in part of the neighbours' states, so its weight in the filled states can be too high.", "These states are calculated without spin–orbit coupling, which would split Se 4p and Te 5p.", "The remaining notes are on the crystal's structure and ground state.", "Nearly all the compounds of Ra from which the hull is built are copies of like elements' compounds, so a missing competing phase is likelier than usual.", "The gap in r²SCAN+rVV10 is typically 20 to 30% too narrow, by our tests.", "With spin–orbit coupling a gap in r²SCAN+rVV10 is usually too narrow, so it needn't be nearer the real one than the gap without."], "structure": {"cell": {"a": 4.878, "b": 6.926, "c": 9.782}, "sites": [["Ra", "1a", 0, 0, 0], ["Ra", "1c", 0, 0, 0.5], ["Ra", "2t", 0.5, 0.5, 0.2624], ["Te", "1e", 0, 0.5, 0], ["Se", "1g", 0, 0.5, 0.5], ["Se", "2s", 0.5, 0, 0.253]], "relaxed_in": "r²SCAN+rVV10", "starting_structure": "a guess, made by putting other elements into another crystal's structure, with its cell estimated from like compounds, by learned potentials and a fit to DFT's volumes"}, "values": {"filled_shells": {"Te 5s": {"electrons_per_atom": 1.9, "centre_eV": -9.13, "lower_mark_eV": -11.1, "upper_mark_eV": -8.5}, "Te 5p": {"electrons_per_atom": 5.5, "centre_eV": -0.7, "lower_mark_eV": -1.7, "upper_mark_eV": -0.2}, "Se 4p": {"electrons_per_atom": 5.5, "centre_eV": -0.82, "lower_mark_eV": -1.6, "upper_mark_eV": -0.4}}, "shares_within_0.3_eV_of_the_valence_band_top_percent": {"Se 4p": 44, "Te 5p": 43, "Ra 6d": 8, "the rest": 4}, "shares_within_0.3_eV_of_the_conduction_band_bottom_percent": {"Ra 6d": 96, "Se 4p": 2, "Te 5p": 1, "the rest": 2}, "shares_of_the_highest_filled_state_percent": {"Te 5p": 61, "Se 4p": 34, "Ra 6d": 1, "the rest": 3}, "shares_of_the_lowest_empty_state_percent": {"Ra 6d": 99, "the rest": 1}}, "ground_state": {"method": "r²SCAN+rVV10", "program": "our DFT code", "energy_above_hull_meV_per_atom": 18, "magnetic_order": "none"}, "run_times": {"this_property": ["Our DFT code, r²SCAN+rVV10 single point with density of states, 2 runs (8 atoms, 60 k-points, 576-point k-mesh for the density of states): 37 to 38 s each on 16 vCPUs (Intel Xeon).", "Of these, the runs added for the analysis of the shells (methods run: r²SCAN+rVV10) used 10 vCPU-minutes.", "Of these, the runs added for the analysis of the band edges (methods run: r²SCAN+rVV10) used 9.9 vCPU-minutes.", "A calculation may also rest on runs that weren't added for it."]}}